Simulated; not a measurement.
{"property": "how strain changes a point defect's energies", "host": "wurtzite AlN", "formula": "AlN", "defect": "Au on a site of Al", "symbol": "Au_Al", "method": "Plane-wave PAW DFT, in a supercell of 300 sites with one k-point at Γ, Gaussian smearing of 0.01 eV and no symmetry, at 0 K and without vibrations, dispersion or spin–orbit coupling. Each charge starts from its own lowest site, structure and spin, which a search of many sites, rebonded shapes and random moves had found in r²SCAN and HSE06, without strain. HSE06 relaxed the atoms to 0.005 eV/Å without strain, and to 0.01 at each strain of the series. DD-r²SCAN and r²SCAN each moved the atoms again, without strain. Each method has its own lattice and elastic constants, and its cutoff's middle is 510 eV in HSE06, 570 eV in DD-r²SCAN and 570 eV in r²SCAN. DD-r²SCAN is a dielectric-dependent global hybrid on r²SCAN, whose 23.6% of exact exchange is the inverse of r²SCAN's optical permittivity. G₀W₀ gives only the slope of the host's gap, on r²SCAN's orbitals and lattice and among 6×6×2 k-points, and warned that its gap or screening isn't converged. Each relaxed cell was searched for lower electronic states, with an open shell's net spin held. A strained one starts from the unstrained structure and magnetic order, so another form may come lower under strain. Dipoles come from the stress less the perfect supercell's, averaged over the defect's own symmetry. Charged formation energies have Kumagai and Oba's correction, with r²SCAN's static permittivity and its slope in the strain. Their dipoles take the band edge's own slope, in place of the program's estimated offset.", "known_error": "Against measurements, and as a share of their mean size, HSE06 missed the volumes of 12 dopants in Si, Ge, GaAs and diamond by 20% on average, the pressure shifts of 16 levels in Si, Ge, GaAs and InP by 19%, and the traceless dipoles of 6 defects in Si and diamond by 26%, with every clear sign right. Most of those levels' shifts are largely the band's own. No other host was checked, and so no oxide or nitride.", "definitions": "Strain and stress are positive in tension. The conventional cell's a lies along x and its b in the plane of x and y, and tensors are listed as xx, yy, zz, yz, xz and xy. The elastic dipole is minus the formation energy's slope in the strain, with the atoms' chemical potentials fixed. The relaxation volume is that energy's slope in the pressure, where 1 Å³ is 6.24 meV/GPa. It's the crystal's change of volume at a fixed number of sites. An atom's listed neighbours are only its nearest, and may leave out bonds that are over about a tenth longer. A charged defect's values depend on where its electrons go, and have the Fermi level tied to the valence band's top unless they name the conduction band. Where a strain splits either edge, dipoles and slopes take its mean, while the series takes the highest valence state and the lowest conduction one. Under biaxial strain the crystal is a film on the named plane with a free face, and under uniaxial stress a bar along the named direction with free sides, both by linear elasticity. Slopes are for the printed orientation under each equivalent plane or direction. The series takes at each sign the one that lowers the energy most, as if the defect could turn. Each charge is oriented and turned by itself, so the difference of two charges' printed slopes needn't be a level's. The values hold only for the printed form and its copies under the host's symmetry. Any form on an unlike site or along an unlike bond (basal instead of along c, or the reverse) wasn't strained, though it can lie close in energy and have slopes of the other sign.", "notes": ["By the search it can also take the charge +1 and +2, at which it wasn't strained.", "At a biaxial strain of -2% in HSE06, the charge 0 may have changed its form, as an atom moved 0.30 Å, its spin moved and its energy is 72 meV lower than the stresses account for."], "host_crystal": {"space_group": "P6_3mc", "a_b_c_Å": {"HSE06": [3.105, 3.105, 4.968], "DD-r²SCAN": [3.094, 3.094, 4.951], "r²SCAN": [3.107, 3.107, 4.979]}, "volume_per_atom_Å3": {"HSE06": 10.37, "DD-r²SCAN": 10.26, "r²SCAN": 10.41}, "bulk_modulus_GPa": {"HSE06": 212, "DD-r²SCAN": 220, "r²SCAN": 210}, "elastic_constants_in_HSE06_GPa": {"C11": 406, "C12": 140, "C13": 110, "C33": 381, "C44": 123, "C66": 133}, "band_gap_eV": {"HSE06": 5.62, "DD-r²SCAN": 6.79, "r²SCAN": 4.91}, "gap_under_pressure_meV_per_GPa": {"HSE06": 43.7, "DD-r²SCAN": 43.8, "r²SCAN": 42.1, "G₀W₀": 47.5}, "dipole_to_add_per_unit_charge_for_the_conduction_band_in_HSE06_eV": [12.2, 12.2, 4.4, 0.0, 0.0, 0.0]}, "states": [{"charge": 0, "net_spin_μB": 2, "structure_in_HSE06": {"point_group_within_0.04_Å": "m", "in_words": "One Au has 4 N at 2.11 to 2.18 Å, and lies on a site of Al, which in the perfect crystal has 4 neighbours at a mean 1.89 Å. The host's other largest moves are N by 0.30 Å. The largest moments, in μB, are 0.64 on Au, 0.35 on N, 0.31 on N and 0.15 on N.", "nearest_atoms_Å": ["Au 0.00 0.00 0.00", "N 1.82 -0.88 -0.60", "N -1.82 -0.88 -0.60", "N 0.00 0.12 2.17", "N -0.01 2.10 -0.59"]}, "Bader_charges_and_volumes_in_HSE06": "Au +0.55 e and 17.7 Å³; the perfect host's Al +2.48 e and 3.7 Å³; the perfect host's N -2.48 e and 17.0 Å³", "elastic_dipole_eV": {"HSE06": [16.5, 9.0, 10.8, -0.1, 0.0, 0.0], "DD-r²SCAN": [17.3, 9.4, 11.3, 0.0, 0.0, 0.0], "r²SCAN": [16.6, 9.2, 11.1, -0.1, 0.0, 0.0]}, "relaxation_volume_Å3": {"HSE06": 9.1, "DD-r²SCAN": 9.1, "r²SCAN": 9.3}, "slopes_of_the_formation_energy": {"meV_per_%_of_biaxial_strain": {"(0 0 1)": {"HSE06": -193, "DD-r²SCAN": -204, "r²SCAN": -197}}, "meV_per_%_of_strain_under_uniaxial_stress": {"[1 0 0]": {"HSE06": -116, "DD-r²SCAN": -123, "r²SCAN": -117}, "[1 1 0], [0 1 0]": {"HSE06": -44, "DD-r²SCAN": -47, "r²SCAN": -47}}}}, {"charge": -1, "net_spin_μB": 1, "structure_in_HSE06": {"point_group_within_0.04_Å": "3m", "in_words": "One Au has 4 N at 2.15 to 2.20 Å, and lies on a site of Al, which in the perfect crystal has 4 neighbours at a mean 1.89 Å. The host's other largest moves are N by 0.32 Å, N by 0.32 Å and N by 0.32 Å. The largest moments, in μB, are 0.40 on Au and 0.25 on N.", "nearest_atoms_Å": ["Au 0.00 0.00 0.00", "N 0.00 0.00 2.15", "N 1.82 -1.05 -0.66", "N -1.82 -1.05 -0.66", "N 0.00 2.10 -0.66"]}, "Bader_charges_and_volumes_in_HSE06": "Au +0.37 e and 18.5 Å³", "elastic_dipole_eV": {"HSE06": [18.3, 18.3, 5.5, 0.0, 0.0, 0.0], "DD-r²SCAN": [19.0, 19.0, 5.9, 0.0, 0.0, 0.0], "r²SCAN": [18.3, 18.3, 5.6, 0.0, 0.0, 0.0]}, "relaxation_volume_Å3": {"HSE06": 10.2, "DD-r²SCAN": 10.2, "r²SCAN": 10.3}, "relaxation_volume_with_the_Fermi_level_at_the_conduction_band_Å3": {"HSE06": 3.2, "DD-r²SCAN": 3.2, "r²SCAN": 3.6}, "slopes_of_the_formation_energy": {"meV_per_%_of_biaxial_strain": {"(0 0 1)": {"HSE06": -333, "DD-r²SCAN": -346, "r²SCAN": -336}}, "meV_per_%_of_strain_under_uniaxial_stress": {"[1 0 0], [1 1 0], [0 1 0]": {"HSE06": -118, "DD-r²SCAN": -123, "r²SCAN": -120}}}}, {"charge": -2, "net_spin_μB": 0, "structure_in_HSE06": {"point_group_within_0.1_Å": "3m", "in_words": "One Au has 4 N at 2.22 to 2.27 Å, and lies 0.19 Å from a site of Al, which in the perfect crystal has 4 neighbours at a mean 1.89 Å. The host's other largest moves are N by 0.51 Å, N by 0.31 Å, N by 0.31 Å and N by 0.31 Å.", "nearest_atoms_Å": ["Au 0.00 0.00 0.00", "N 0.00 0.00 2.22", "N 1.80 -1.04 -0.90", "N -1.80 -1.04 -0.90", "N 0.00 2.08 -0.90"]}, "Bader_charges_and_volumes_in_HSE06": "Au +0.07 e and 19.7 Å³", "elastic_dipole_eV": {"HSE06": [21.9, 21.9, 4.7, 0.0, 0.0, 0.0], "DD-r²SCAN": [22.7, 22.7, 5.1, 0.0, 0.0, 0.0], "r²SCAN": [21.6, 21.6, 4.6, 0.0, 0.0, 0.0]}, "relaxation_volume_Å3": {"HSE06": 11.7, "DD-r²SCAN": 11.7, "r²SCAN": 11.6}, "relaxation_volume_with_the_Fermi_level_at_the_conduction_band_Å3": {"HSE06": -2.3, "DD-r²SCAN": -2.3, "r²SCAN": -1.9}, "slopes_of_the_formation_energy": {"meV_per_%_of_biaxial_strain": {"(0 0 1)": {"HSE06": -410, "DD-r²SCAN": -425, "r²SCAN": -406}}, "meV_per_%_of_strain_under_uniaxial_stress": {"[1 0 0], [1 1 0], [0 1 0]": {"HSE06": -146, "DD-r²SCAN": -151, "r²SCAN": -145}}}}], "levels": [{"transition": "(0/-1)", "above_the_valence_band_eV": {"HSE06": 1.99, "DD-r²SCAN": 2.51, "r²SCAN": 1.59}, "growth_of_its_distance_from_the_valence_band_meV_per_GPa": {"HSE06": 7, "DD-r²SCAN": 7, "r²SCAN": 6}, "growth_of_its_distance_from_the_conduction_band_meV_per_GPa": {"HSE06": 37, "DD-r²SCAN": 37, "r²SCAN": 36}}, {"transition": "(-1/-2)", "above_the_valence_band_eV": {"HSE06": 2.75, "DD-r²SCAN": 3.28, "r²SCAN": 2.32}, "growth_of_its_distance_from_the_valence_band_meV_per_GPa": {"HSE06": 9, "DD-r²SCAN": 9, "r²SCAN": 8}, "growth_of_its_distance_from_the_conduction_band_meV_per_GPa": {"HSE06": 34, "DD-r²SCAN": 35, "r²SCAN": 34}}], "agreement_of_the_methods": "Each of the defect's volumes and slopes has 3 methods. Of the 16 that aren't close to zero, they agree on every sign, and their range is a median 4% of the largest size. They agree on the order of the charges' volumes.", "series_in_HSE06": {"hydrostatic_pressure": {"volume_change_%": [-1.5, 0.0, 1.5], "pressure_GPa": [3.27, 0.0, -3.08], "band_gap_eV": [5.761, 5.623, 5.485], "charge_0": {"change_in_formation_energy_meV": [182, 0, -178], "mean_distance_from_Au_to_its_4_nearest_N_Å": [2.134, 2.144, 2.155]}, "charge_-1": {"change_in_formation_energy_meV": [203, 0, -198], "mean_distance_from_Au_to_its_4_nearest_N_Å": [2.177, 2.187, 2.197]}, "charge_-2": {"change_in_formation_energy_meV": [229, 0, -226], "mean_distance_from_Au_to_its_4_nearest_N_Å": [2.242, 2.254, 2.265]}, "(0/-1)_above_the_valence_band_eV": [2.011, 1.99, 1.97], "(-1/-2)_above_the_valence_band_eV": [2.778, 2.752, 2.725]}, "biaxial_strain_on_(0 0 1)": {"strain_%": [-2.0, -1.0, 0.0, 1.0, 2.0], "stress_GPa": [-10.51, -5.05, 0.0, 4.65, 8.92], "volume_change_per_unit_strain": 1.42, "band_gap_eV": [6.014, 5.84, 5.623, 5.405, 5.189], "rise_of_the_valence_top_beyond_its_mean_slope_meV": [28, -2, 0, -4, -15], "charge_0": {"change_in_formation_energy_meV": [234, 191, 0, -193, -386], "mean_distance_from_Au_to_its_4_nearest_N_Å": [2.123, 2.132, 2.144, 2.157, 2.169]}, "charge_-1": {"change_in_formation_energy_meV": [624, 332, 0, -331, -657], "mean_distance_from_Au_to_its_4_nearest_N_Å": [2.163, 2.174, 2.187, 2.199, 2.211]}, "charge_-2": {"change_in_formation_energy_meV": [726, 406, 0, -411, -821], "mean_distance_from_Au_to_its_4_nearest_N_Å": [2.225, 2.239, 2.254, 2.269, 2.283]}, "(0/-1)_above_the_valence_band_eV": [2.38, 2.132, 1.99, 1.853, 1.72], "(-1/-2)_above_the_valence_band_eV": [2.854, 2.826, 2.752, 2.673, 2.588]}, "uniaxial_stress_along_[1 0 0]_unless_another_is_named": {"strain_%": [-1.0, 0.0, 1.0], "stress_GPa": [-3.53, 0.0, 3.35], "volume_change_per_unit_strain": 0.51, "band_gap_eV": [5.698, 5.623, 5.544], "charge_0": {"direction": ["[1 1 0]", null, "[1 0 0]"], "change_in_formation_energy_meV": [32, 0, -118], "mean_distance_from_Au_to_its_4_nearest_N_Å": [2.139, 2.144, 2.149]}, "charge_-1": {"change_in_formation_energy_meV": [113, 0, -124], "mean_distance_from_Au_to_its_4_nearest_N_Å": [2.182, 2.187, 2.191]}, "charge_-2": {"change_in_formation_energy_meV": [142, 0, -149], "mean_distance_from_Au_to_its_4_nearest_N_Å": [2.249, 2.254, 2.259]}, "(0/-1)_above_the_valence_band_eV": [2.071, 1.99, 1.985], "(-1/-2)_above_the_valence_band_eV": [2.781, 2.752, 2.727]}}, "run_times": ["HSE06 relaxation and search for lower states of the perfect supercell, in the DFT code (300 atoms): 30 s on one H100.", "HSE06 relaxation and search for lower states, in the DFT code, 3 runs (300 atoms): 33 to 48 s each on one H200.", "HSE06 relaxations and searches for lower states under strain of the perfect supercell, in the DFT code, 4 runs (300 atoms): 50 to 97 s each on one H200.", "HSE06 relaxations and searches for lower states under strain, in the DFT code, 3 runs (300 atoms): 209 to 285 s each on one H200.", "HSE06 relaxation and search for lower states, in the DFT code (300 atoms): 43 s on one H100.", "DD-r²SCAN relaxation and search for lower states of the perfect supercell, in the DFT code (300 atoms): 43 s on one H200.", "DD-r²SCAN relaxation and search for lower states, in the DFT code, 3 runs (300 atoms): 46 to 73 s each on one H200.", "r²SCAN relaxation and search for lower states of the perfect supercell, in the DFT code (300 atoms): 66 s on 16 vCPUs (AMD EPYC).", "r²SCAN relaxation and search for lower states, in the DFT code, 3 runs (300 atoms): 134 to 198 s each on 16 vCPUs (AMD EPYC, Intel Xeon)."]}